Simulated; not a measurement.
{"series": "Ordered monolayers: R–COOH → RCOO* + H*; bare monoclinic ZrO₂(-111); 2.25 molecules per nm²", "what_changes": "the tail", "about": "These values are gathered from the members' own records, and the series may have further members that aren't given here. A pair of members is compared in the methods that have both. The methods disagree on it if two put it in opposite orders, each by more than any stated margin, and it's otherwise too close to tell if one is within that margin. Signs are counted likewise. A percentage is null where the mean size is within the margin. Agreement between methods doesn't show that they're right.", "quantities": [{"quantity": "the energy of the equation, per molecule, in eV", "members": [{"member": "R = ethyl", "rev-vdW-DF2": -2.44, "r²SCAN+rVV10": -2.71, "optB88-vdW": -2.59, "BEEF-vdW": -2.05}, {"member": "R = butyl", "rev-vdW-DF2": -2.69, "r²SCAN+rVV10": -2.97, "optB88-vdW": -2.94, "BEEF-vdW": -2.23}, {"member": "R = 1H,1H,2H,2H-perfluorohexyl", "rev-vdW-DF2": -2.76, "r²SCAN+rVV10": -3.11, "optB88-vdW": -3.14, "BEEF-vdW": -2.33}, {"member": "R = pentafluorophenyl", "rev-vdW-DF2": -2.67, "r²SCAN+rVV10": -3.0, "optB88-vdW": -2.95, "BEEF-vdW": -2.28}, {"member": "R = phenyl", "rev-vdW-DF2": -2.6, "r²SCAN+rVV10": -2.9, "optB88-vdW": -2.85, "BEEF-vdW": -2.11}, {"member": "R = benzyl", "rev-vdW-DF2": -2.92, "r²SCAN+rVV10": -3.25, "optB88-vdW": -3.21, "BEEF-vdW": -2.35}, {"member": "R = octyl", "rev-vdW-DF2": -2.96, "r²SCAN+rVV10": -3.29, "optB88-vdW": -3.36, "BEEF-vdW": -2.27}, {"member": "R = 1H,1H,2H,2H-perfluorodecyl", "rev-vdW-DF2": -2.95, "r²SCAN+rVV10": -3.33, "optB88-vdW": -3.45, "BEEF-vdW": -2.69}, {"member": "R = 11-aminoundecyl", "rev-vdW-DF2": -3.2, "r²SCAN+rVV10": -3.52, "optB88-vdW": -3.72, "BEEF-vdW": -2.54}, {"member": "R = 11-hydroxyundecyl", "rev-vdW-DF2": -3.14, "r²SCAN+rVV10": -3.42, "optB88-vdW": -3.63, "BEEF-vdW": -2.55}, {"member": "R = undec-10-enyl", "rev-vdW-DF2": -3.07, "r²SCAN+rVV10": -3.37, "optB88-vdW": -3.53, "BEEF-vdW": -2.56}, {"member": "R = undecyl", "rev-vdW-DF2": -3.08, "r²SCAN+rVV10": -3.34, "optB88-vdW": -3.52, "BEEF-vdW": -2.65}, {"member": "R = 12,12,12-trifluorododecyl", "rev-vdW-DF2": -3.24, "r²SCAN+rVV10": -3.53, "optB88-vdW": -3.76, "BEEF-vdW": -2.79}, {"member": "R = biphenyl-4-yl", "rev-vdW-DF2": -2.85, "r²SCAN+rVV10": -3.13, "optB88-vdW": -3.21, "BEEF-vdW": -2.42}, {"member": "R = dodecyl", "rev-vdW-DF2": -3.21, "r²SCAN+rVV10": -3.52, "optB88-vdW": -3.74, "BEEF-vdW": -2.57}, {"member": "R = octadecyl", "rev-vdW-DF2": -3.7, "r²SCAN+rVV10": -4.0, "optB88-vdW": -4.41, "BEEF-vdW": -3.0}], "agreement": {"margin": 0.1, "r²SCAN+rVV10 against rev-vdW-DF2": {"on_each_member's_sign": {"agree": 16, "disagree": 0}, "on_each_pair's_order": {"agree": 94, "disagree": 0, "too_close_to_tell": 26}, "mean_difference": -0.307, "mean_absolute_difference_as_percent_of_the_mean_size": 10.3, "mean_absolute_difference_in_changes_between_members_as_percent_of_their_mean_size": 10.4}, "optB88-vdW against rev-vdW-DF2": {"on_each_member's_sign": {"agree": 16, "disagree": 0}, "on_each_pair's_order": {"agree": 97, "disagree": 0, "too_close_to_tell": 23}, "mean_difference": -0.408, "mean_absolute_difference_as_percent_of_the_mean_size": 13.8, "mean_absolute_difference_in_changes_between_members_as_percent_of_their_mean_size": 46.6}, "BEEF-vdW against rev-vdW-DF2": {"on_each_member's_sign": {"agree": 16, "disagree": 0}, "on_each_pair's_order": {"agree": 83, "disagree": 6, "too_close_to_tell": 31}, "mean_difference": 0.506, "mean_absolute_difference_as_percent_of_the_mean_size": 17.0, "mean_absolute_difference_in_changes_between_members_as_percent_of_their_mean_size": 41.4}}}, {"quantity": "the change of work function, in eV"}]}